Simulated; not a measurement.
{"material": "Pm-3m TiTc(100) on P-3m1 SnS₂(0001)", "family": "metals on semiconductors and insulators", "design": {"substrate": "SnS2", "film": "TiTc", "fit": 1}, "method": "One abrupt interface between two stoichiometric slabs in vacuum, at 0 K, with the film strained to the substrate. Each crystal was relaxed beforehand in r²SCAN+rVV10 in VASP. The learned potential PET-MAD ranked its faces and endings, and with D3 chose the arrangement, and but for a ferromagnet set the film's thinning and inner displacements and each slab's far face, which DFT holds as they are. r²SCAN+rVV10 in our DFT code (PAW, 480 eV, dipole correction) relaxed up to 6 Å on each side of the interface, and the same atoms of each slab alone, for up to three pairs of endings. The values are those of the pair with the highest work of separation less what its two cuts cost in the potential. Band edges are those of the unstrained bulk crystals in HSE06, plus any spin–orbit shift from r²SCAN in VASP, lined up by the atoms' potentials in each slab's middle, and followed to the interface along any field there.", "check_against_measurements": {"summary": "The barriers were compared with published measurements on 249 pairs, whatever face was measured and with a pair's two barriers related by its measured gap, and were 0.45 eV off for electrons and 0.53 for holes (root mean square), with the largest misses on wide gaps. Their differences between two substrates under one metal beat predicting none, though for electrons only narrowly without the gaps of over 5 eV, but those between two metals on one substrate didn't: they were 0.44 eV off against 0.38, though 70% of those measured at 0.2 eV or more had the right sign. The works were compared with those of 62 pairs, mostly from liquid drops on ceramics or glass and then raised by 28% (the median by which the solid metals' calculated surface energies exceed their liquids' measured surface tensions), and were 0.76 J/m² too high on average, most of all on nitrides, SiC and diamond, and their differences were worse than predicting none (1.04 against 0.54 J/m²). The dipole is unchecked. Where two metals' barriers were calculated to differ by 0.65 eV or more, the measured difference was typically a third of that, so a ranking of metals is the calculation's, and may not hold in real contacts. The 25 electron barriers that were calculated at 0.6 eV or less, with 1.5 eV or more for holes, were 0.5 eV too low on average. About a fifth of the library was added after this comparison: most of its magnets, ordered alloys and semimetals, every crystal of over 24 atoms, and those with Pr, Nd or a noble gas. Eleven electron barriers with those metals, seven of them Cr's, were then 0.77 eV off, or 0.43 without Cr on BN, which was 2.2 eV too low. Three more were stopped unfinished.", "properties": {"electron barrier": {"bar": "missed, with an error in a change of substrate of 0.63 eV, against a bar of 0.40 and 1.31 for predicting no change", "least_change_taken_as_resolved": "0.65 eV"}, "hole barrier": {"bar": "missed, with an error in a change of substrate of 0.80 eV, against a bar of 0.40 and 1.71 for predicting no change", "least_change_taken_as_resolved": "0.8 eV"}}, "failed": {"a barrier's change between two metals on one substrate": "an error of 0.44 eV, against a bar of 0.40 and 0.38 for predicting no change", "work of separation": "an error in a change of 1.04 J/m², against a bar of 0.45 and 0.54 for predicting no change"}}, "warnings": ["Nothing tests whether the two crystals would react, or whether this interface could be grown. Other faces, endings or oxygen contents can give very different values."], "caution": "Some of these results are doubtful; see the notes after them.", "substrate": {"formula": "SnS2", "space_group": "P-3m1", "lattice_lengths_A": [3.664, 3.664, 5.928], "face": "(0001)", "cells_in_the_ending": 1, "outer_planes_before_relaxing": "S, Sn at 1.5 Å, S at 2.9 Å", "hse06_gap_eV": 2.28, "spin_orbit_coupling_included": true, "bare_ionisation_energy_eV": 7.31, "bare_electron_affinity_eV": 5.03}, "film": {"formula": "TiTc", "space_group": "Pm-3m", "lattice_lengths_A": [3.088, 3.088, 3.088], "face": "(100)", "cells_in_the_ending": 1, "outer_planes_before_relaxing": "Ti, Tc at 1.5 Å", "bare_work_function_eV": 3.35}, "fit": "6 cells of TiTc(100) on 5 of SnS₂(0001), with [001] along [1-100], in 58.1 Å² and 108 atoms; the film is strained by +2.8% and −1.1% in the plane and −0.4% along its normal", "values": {"electron_barrier_eV": 0.48, "hole_barrier_eV": 1.8, "work_of_separation_J_per_m2": 4.17, "shortest_distance_across_A": 2.4, "interface_dipole_eV": -2.16}, "standard_errors": {}, "definitions": {"electron_barrier_eV": "The substrate's conduction edge less the Fermi level.", "hole_barrier_eV": "The Fermi level less the substrate's valence edge.", "work_of_separation_J_per_m2": "The energy to part the interface into two relaxed slabs, with the film still strained.", "shortest_distance_across_A": "The shortest distance between an atom of the substrate and one of the film.", "interface_dipole_eV": "How far joining raises the film's levels against the substrate's, from where a common vacuum level puts them."}, "search": ["the learned potential PET-MAD, with D3's dispersion, relaxed 32 placings of 2 pairs of endings, and has a work of separation of 4.42 J/m² for this one", "SnS₂ ends, before relaxing and in one cell of its face, in S, Sn at 1.5 Å, S at 2.9 Å", "TiTc ends, before relaxing and in one cell of its face, in Ti, Tc at 1.5 Å"], "other_endings": ["in the same DFT with TiTc ending in Tc, Ti at 1.5 Å, which ranks 0.47 J/m² behind: electron barrier 0.55 eV, hole barrier 1.73 eV, dipole −1.29 eV and work of separation 3.54 J/m²"], "bonding": "shortest distance across 2.40 Å (Ti–S, the film's atom first); contacts within 1.17 times their covalent radii and 0.7 Å of both atoms' shortest: Ti–S 34.4 per nm² at 2.40–2.54 Å, Tc–S 8.6 per nm² at 2.56–2.58 Å", "structure": {"cell_A": [[0.0, 6.346, 0.0], [-9.16, -3.173, 0.0], [0.0, 0.0, 48.0]], "symbols": "S Sn S S Sn S S Sn S S Sn S S Sn S S Sn S S Sn S S Sn S S Sn S S Sn S S Sn S S Sn S S Sn S S Sn S S Sn S S Sn S S Sn S S Sn S S Sn S S Sn S Tc Ti Tc Ti Tc Ti Tc Ti Tc Ti Tc Ti Tc Ti Tc Ti Tc Ti Tc Ti Tc Ti Tc Ti Tc Ti Tc Ti Tc Ti Tc Ti Tc Ti Tc Ti Tc Ti Tc Ti Tc Ti Tc Ti Tc Ti Tc Ti", "substrate_atoms": 60, "positions_from_the_learned_potential_A": [[-5.49, 1.06, 6.95], [-7.33, 0.0, 8.41], [-7.33, 2.12, 9.88], [-5.5, 1.06, 12.88], [-7.33, 0.0, 14.34], [-7.33, 2.12, 15.8], [-5.5, 1.06, 18.8], [-7.33, 0.0, 20.27], [-7.33, 2.12, 21.73], [-5.49, 1.09, 24.74], [-7.36, 0.05, 26.16], [-6.42, 1.86, 29.48], [-1.83, 1.06, 6.95], [-3.66, 0.0, 8.41], [-3.66, 2.12, 9.88], [-1.83, 1.06, 12.88], [-3.66, 0.0, 14.34], [-3.66, 2.12, 15.8], [-1.83, 1.06, 18.8], [-3.66, 0.0, 20.27], [-3.66, 2.12, 21.73], [-1.85, 1.09, 24.68], [-3.64, 0.0, 26.16], [-3.36, 1.86, 29.5], [-3.66, 4.23, 6.95], [-5.49, 3.18, 8.41], [-5.5, -1.05, 9.88], [-3.66, 4.23, 12.88], [-5.5, 3.17, 14.34], [-5.5, -1.06, 15.8], [-3.66, 4.23, 18.8], [-5.5, 3.17, 20.27], [-5.5, -1.06, 21.73], [-3.66, 4.27, 24.66], [-5.47, 3.23, 26.16], [-6.29, -1.32, 29.47], [-7.33, -2.11, 6.95], [-9.16, -3.17, 8.41], [-0.0, 2.12, 9.88], [-7.33, -2.12, 12.88], [0.0, 0.0, 14.34], [0.0, 2.12, 15.8], [-7.33, -2.12, 18.8], [0.0, 0.0, 20.27], [0.0, 2.12, 21.73], [-7.31, -2.07, 24.7], [-9.16, -3.14, 26.11], [-0.31, 1.86, 29.48], [-9.16, 1.06, 6.95], [-1.83, 3.18, 8.41], [-1.83, 5.29, 9.88], [0.0, 4.23, 12.88], [-1.83, 3.17, 14.34], [-1.83, 5.29, 15.8], [0.0, 4.23, 18.8], [-1.83, 3.17, 20.27], [-1.83, 5.29, 21.73], [-0.0, 4.26, 24.67], [-1.84, 3.22, 26.13], [-0.44, 5.03, 29.46], [-3.36, 5.04, 41.05], [-1.83, 3.45, 39.73], [-3.36, 5.04, 38.19], [-1.84, 3.45, 36.63], [-3.36, 5.03, 35.1], [-1.83, 3.45, 33.59], [-3.36, 5.03, 31.99], [-1.86, 3.44, 30.56], [-3.36, 1.86, 41.05], [-1.83, 0.28, 39.73], [-3.36, 1.86, 38.19], [-1.84, 0.28, 36.63], [-3.36, 1.86, 35.1], [-1.83, 0.27, 33.59], [-3.36, 1.86, 32.05], [-1.85, 0.28, 30.57], [-6.41, -1.31, 41.05], [-4.88, 3.45, 39.73], [-6.41, -1.31, 38.19], [-4.89, 3.45, 36.63], [-6.42, -1.31, 35.09], [-4.89, 3.45, 33.59], [-6.44, -1.32, 32.0], [-4.87, 3.44, 30.57], [-6.41, 1.86, 41.05], [-4.88, 0.28, 39.73], [-6.41, 1.86, 38.19], [-4.89, 0.28, 36.63], [-6.42, 1.86, 35.09], [-4.9, 0.27, 33.59], [-6.41, 1.85, 32.01], [-4.87, 0.27, 30.56], [-0.31, 1.86, 41.05], [-7.94, 3.45, 39.73], [-0.31, 1.86, 38.19], [-7.94, 3.45, 36.63], [-0.31, 1.86, 35.09], [-7.94, 3.45, 33.57], [-0.31, 1.86, 32.01], [-7.94, 3.44, 30.46], [-0.31, 5.04, 41.05], [-7.94, 0.28, 39.73], [-0.31, 5.04, 38.19], [-7.94, 0.28, 36.63], [-0.31, 5.03, 35.09], [-7.94, 0.27, 33.57], [-0.29, 5.03, 32.0], [-7.95, 0.27, 30.45]], "relaxed_positions_A": [[-5.49, 1.06, 6.95], [-7.33, 0.0, 8.41], [-7.33, 2.12, 9.88], [-5.5, 1.06, 12.88], [-7.33, 0.0, 14.34], [-7.33, 2.12, 15.8], [-5.5, 1.06, 18.8], [-7.33, 0.0, 20.27], [-7.33, 2.12, 21.73], [-5.49, 1.09, 24.75], [-7.36, 0.05, 26.18], [-6.44, 1.84, 29.47], [-1.83, 1.06, 6.95], [-3.66, 0.0, 8.41], [-3.66, 2.12, 9.88], [-1.83, 1.06, 12.88], [-3.66, 0.0, 14.34], [-3.66, 2.12, 15.8], [-1.83, 1.06, 18.8], [-3.66, 0.0, 20.27], [-3.66, 2.12, 21.73], [-1.83, 1.1, 24.76], [-3.66, -0.0, 26.2], [-3.37, 1.86, 29.5], [-3.66, 4.23, 6.95], [-5.49, 3.18, 8.41], [-5.5, -1.05, 9.88], [-3.66, 4.23, 12.88], [-5.5, 3.17, 14.34], [-5.5, -1.06, 15.8], [-3.66, 4.23, 18.8], [-5.5, 3.17, 20.27], [-5.5, -1.06, 21.73], [-3.65, 4.28, 24.67], [-5.46, 3.24, 26.17], [-6.27, -1.33, 29.44], [-7.33, -2.11, 6.95], [-9.16, -3.17, 8.41], [-0.0, 2.12, 9.88], [-7.33, -2.12, 12.88], [0.0, 0.0, 14.34], [0.0, 2.12, 15.8], [-7.33, -2.12, 18.8], [0.0, 0.0, 20.27], [0.0, 2.12, 21.73], [-7.3, -2.06, 24.7], [-9.11, -3.13, 26.16], [-0.3, 1.85, 29.47], [-9.16, 1.06, 6.95], [-1.83, 3.18, 8.41], [-1.83, 5.29, 9.88], [0.0, 4.23, 12.88], [-1.83, 3.17, 14.34], [-1.83, 5.29, 15.8], [0.0, 4.23, 18.8], [-1.83, 3.17, 20.27], [-1.83, 5.29, 21.73], [-0.0, 4.28, 24.69], [-1.83, 3.25, 26.18], [-0.46, 5.02, 29.45], [-3.36, 5.03, 41.05], [-1.83, 3.44, 39.73], [-3.36, 5.03, 38.19], [-1.84, 3.44, 36.63], [-3.37, 5.03, 35.12], [-1.83, 3.43, 33.6], [-3.37, 5.02, 32.03], [-1.87, 3.44, 30.58], [-3.36, 1.86, 41.05], [-1.83, 0.27, 39.73], [-3.36, 1.85, 38.19], [-1.84, 0.27, 36.63], [-3.37, 1.85, 35.12], [-1.83, 0.27, 33.6], [-3.37, 1.85, 32.08], [-1.86, 0.26, 30.59], [-6.41, -1.32, 41.05], [-4.89, 3.44, 39.73], [-6.41, -1.32, 38.19], [-4.89, 3.44, 36.63], [-6.42, -1.32, 35.11], [-4.9, 3.43, 33.6], [-6.43, -1.32, 32.02], [-4.88, 3.44, 30.59], [-6.41, 1.86, 41.05], [-4.89, 0.27, 39.73], [-6.41, 1.85, 38.19], [-4.89, 0.27, 36.63], [-6.42, 1.85, 35.11], [-4.9, 0.27, 33.6], [-6.41, 1.85, 32.03], [-4.87, 0.26, 30.58], [-0.31, 1.86, 41.05], [-7.94, 3.44, 39.73], [-0.31, 1.85, 38.19], [-7.94, 3.44, 36.63], [-0.31, 1.85, 35.11], [-7.95, 3.44, 33.57], [-0.32, 1.85, 32.03], [-7.94, 3.44, 30.48], [-0.31, 5.03, 41.05], [-7.94, 0.27, 39.73], [-0.31, 5.03, 38.19], [-7.94, 0.27, 36.63], [-0.31, 5.03, 35.11], [-7.95, 0.26, 33.57], [-0.31, 5.02, 32.02], [-7.95, 0.26, 30.48]], "largest_force_eV_per_A": 0.007}, "notes_on_the_results": {"known_limit": "The crystals have begun to react or mix, which the values include, where atoms have lost at least half of their shortest bonds to their own crystal and are bonded to the other: 5 S of SnS₂ (from Sn to Ti). Against measurements of liquid metals on crystals with a gap, this method's works of separation did worse than predicting no change. They are those of ideal, clean faces, and can be many times the measured ones, above all on diamond, SiC and nitrides. Where a line on other endings gives only their values, their warnings weren't printed. Such an ending may have a field, charge in its bands, next to no gap or rearranged atoms, as about half of those in a test of junctions did.", "warnings": ["The interface has rearranged, moving an atom of S in SnS₂ by 2.3 Å. The work includes that, and another search could end elsewhere."]}, "run_times": ["structure search with the learned potential PET-MAD and D3 (108 atoms): 253 s on 16 vCPUs (AMD EPYC).", "r²SCAN+rVV10 potentials and edges of a bulk crystal in our DFT code (3 atoms): 4 s on 16 vCPUs (AMD EPYC).", "HSE06 band edges of a bulk crystal in our DFT code (3 atoms): 7 s on 16 vCPUs (Intel Xeon).", "r²SCAN+rVV10 relaxation of a slab in our DFT code, 5 runs (48 to 108 atoms): 28 to 298 s each on 16 vCPUs (AMD EPYC).", "r²SCAN+rVV10 single point of a slab in our DFT code, 5 runs (48 to 108 atoms): 38 to 461 s each on 16 vCPUs (AMD EPYC)."]}